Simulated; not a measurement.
{"formula": "U2SbO2", "space_group": "I4/mmm", "property": "Bader charges", "method": {"name": "r²SCAN, with Bader's analysis of the density", "program": "our DFT code", "known_error": "In our tests on over 100 crystals, our DFT code's and VASP's mean charges of an element differed by 0.01 e in the median, and by about 0.3 e at most, in perchlorates, where our DFT code's match a calculation with all the electrons."}, "notes": ["A Bader charge is not an oxidation state: in a salt it's usually smaller, and in an alloy it also counts how the atoms share the space.", "Our own script averages the atoms' charges, and gives any maximum of the density on a bond between two like atoms of a non-metal or metalloid to those atoms.", "Electrons between the atoms, as in an electride, count as an atom's unless the density has a maximum there.", "The values leave out spin–orbit coupling.", "The remaining notes are on the crystal's structure and ground state.", "A partly filled 5f shell has several states in r²SCAN, and a calculation can end in one that is up to 0.1 eV per atom above the lowest, with another gap and another ranking of the magnetic orders. In our tests, r²SCAN's volumes for metals with moments on uranium ran from 4% too small to 7% too large.", "DFT can miss strong correlation in the 5f bands of uranium, so the real states at the Fermi level may be quite different.", "Without a U, r²SCAN can turn an insulating oxide or halide with moments into a metal.", "r²SCAN can give a metal moments that are too large, or that the real one lacks, and can choose the wrong order."], "caution": "The crystal's structure or ground state is in some doubt; see the notes after the results.", "values": {"mean_charges_e": {"U": 2.02, "Sb": -1.39, "O": -1.33}, "mean_basin_volumes_Å3": {"U": 19.8, "Sb": 34.7, "O": 11.7}}, "structure": {"cell": {"a": 3.922, "c": 12.698}, "sites": [["U", "4e", 0, 0, 0.3502], ["Sb", "2a", 0, 0, 0], ["O", "4d", 0, 0.5, 0.25]], "relaxed_in": "r²SCAN", "starting_structure": "a guess, made by putting other elements into another crystal's structure, and relaxing or resizing it with learned potentials"}, "ground_state": {"method": "r²SCAN", "program": "our DFT code", "energy_above_hull_meV_per_atom": 0, "magnetic_order": "ferromagnetic"}, "notes_on_the_results": {"notes": ["The remaining notes are on the crystal's structure and ground state.", "The ground state's moments on uranium are the spins alone, without the orbital moments that spin–orbit coupling brings. The real moments on uranium, and their order, may be quite different, and in many such metals they vanish.", "A distortion to a lower symmetry strains the crystal by up to 0.6% and shifts atoms by up to 0.01 Å, which is averaged out in the structure that is given."]}, "run_times": {"this_property": ["Our DFT code, r²SCAN single point with Bader charges (5 atoms, 972 k-points, spin-polarised): 2.7 min on 4 vCPUs (Intel Xeon)."]}}